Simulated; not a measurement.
{"property": "segregation of a dopant, solute or vacancy to a planar fault", "host": "Ir", "host_structure": "fcc", "fault": "top of the slip by 1/6[1 1 -2] on (1 1 1)", "guest": "Ag on a site of Ir", "series": ["Guests on sites of Ir at the top of the slip by 1/6[1 1 -2] on (1 1 1) in fcc Ir"], "definition": "A segregation energy is that of the cell with the guest at a site, less that with it at the reference, 10.0 Å from the fault's middle. A negative one means that the fault binds the guest. The crystal has slipped by 0.58 of the vector, where its energy is highest, so a negative one lowers the barrier to slip.", "method": "r²SCAN, with plane waves and PAW, in a fixed periodic cell of 120 sites, in which the faults lie 22 Å apart and the guest 9.4 Å from its images. The learned potential PET-MAD, which knows no charge, relaxed 15 starts, with the guest or its neighbours pushed off each site. r²SCAN relaxed every atom, from each ideal site, keeping each start's symmetry, with each atomic plane's centre held sideways. The plane waves faded out smoothly about a cutoff of 570 eV, with Gaussian smearing of 0.2 eV, and energies are taken to zero width. It was relaxed on 4×4×1 k-points, and its energy is on 7×7×2. The DFT code's search for lower electronic states ran on each final structure, on the coarser mesh, and included magnetic ones. PBEsol and RPBE repeated the main sites as single points on r²SCAN's structures, at 330 and 330 eV. The structures were scaled by 0.996 for PBEsol and 1.011 for RPBE, which brings the pure host to that functional's own volume. There is no spin–orbit coupling, and no vibration or temperature. Neighbours are listed out to 3.32 Å, or to 1.22 times the nearest one's distance if that is more.", "known_errors": "These segregation energies haven't been checked against measurements. Wider or longer cells, or denser k-meshes, moved the energies of ten substitutional solutes in nonmagnetic elemental metals by 0.005 eV (5%) on average, and at most by 0.02. Larger cells weren't tried in compounds. A search with three times the starts and no symmetry changed one of 13 cases drawn at random, none of them an interstitial, by over 0.01 eV. That was Ni in TiN, by 0.06, which can leave its site in several directions. A metal's expansion is an estimate, corrected by the finer mesh's stress and a guessed stiffness, and can differ by 0.05 Å from its relaxed structure's.", "segregation_energy_on_the_site_nearest_the_fault's_middle_eV": {"r2SCAN": -0.323, "PBEsol": -0.307, "RPBE": -0.297}, "agreement": "The methods agree on the sign. They span 0.026, or 8% of their mean size.", "sites": [{"height_ang": -1.16, "segregation_energy_eV": {"r2SCAN": -0.323, "PBEsol": -0.307, "RPBE": -0.297}, "r2SCAN": {"without_the_guest": {"neighbours_ang": "2 Ir at 2.695, 3 Ir at 2.707, 6 Ir at 2.719, 1 Ir at 3.220", "bader_charge_e": -0.02}, "neighbours_ang": "2 Ir at 2.717, 2 Ir at 2.744, 3 Ir at 2.766, 1 Ir at 2.770, 2 Ir at 2.776, 1 Ir at 2.808, 1 Ir at 3.166", "move_off_the_site_ang": 0.06, "bader_charge_e": 0.19, "segregation_on_the_coarser_mesh_eV": -0.298}}, {"height_ang": -3.37, "segregation_energy_eV": {"r2SCAN": 0.045, "PBEsol": 0.059, "RPBE": 0.054}, "r2SCAN": {"without_the_guest": {"neighbours_ang": "3 Ir at 2.707, 9 Ir at 2.718", "bader_charge_e": 0.02}, "neighbours_ang": "5 Ir at 2.748, 3 Ir at 2.755, 1 Ir at 2.758, 2 Ir at 2.764, 1 Ir at 2.769", "move_off_the_site_ang": 0.02, "bader_charge_e": 0.21, "segregation_on_the_coarser_mesh_eV": 0.045}}, {"height_ang": -5.58, "segregation_energy_eV": {"r2SCAN": 0.057}, "r2SCAN": {"without_the_guest": {"neighbours_ang": "12 Ir at 2.718", "bader_charge_e": 0.0}, "neighbours_ang": "6 Ir at 2.754, 6 Ir at 2.762", "move_off_the_site_ang": 0.0, "bader_charge_e": 0.2, "segregation_on_the_coarser_mesh_eV": 0.057}}, {"height_ang": -7.8, "segregation_energy_eV": {"r2SCAN": 0.007}, "r2SCAN": {"without_the_guest": {"neighbours_ang": "12 Ir at 2.719", "bader_charge_e": 0.0}, "neighbours_ang": "6 Ir at 2.755, 6 Ir at 2.763", "move_off_the_site_ang": 0.0, "bader_charge_e": 0.2, "segregation_on_the_coarser_mesh_eV": -0.003}}, {"height_ang": -10.02, "role": "the reference", "stands_at_eV": 0.0, "r2SCAN": {"without_the_guest": {"neighbours_ang": "12 Ir at 2.719", "bader_charge_e": 0.0}, "neighbours_ang": "6 Ir at 2.755, 6 Ir at 2.763", "move_off_the_site_ang": 0.0, "bader_charge_e": 0.2}}], "change_in_the_fault's_energy_for_each_percent_of_those_sites_mJ_per_m2": {"about": "It's an estimate for dilute guests spread at random, with no segregation. One part sums the energies on the 6 atomic planes of Ir nearest the fault, and is uncertain by about 1.1, from the reference alone. The other is from the fault's own stress, as each per cent changes the lattice by +0.053%, taken as alike along all axes.", "r2SCAN": -11.1, "its_parts": {"from_the_sites": -11.1, "from_the_lattice": 0.0}}, "relaxation_volume_at_the_reference_from_the_cell's_pressure_r2SCAN_ang3": 2.3, "clean_fault_r2SCAN": {"energy_mJ_per_m2": 730, "expansion_along_the_normal_ang": 0.07, "volume_for_each_site_ang3": 14.26}, "perfect_crystal_r2SCAN": {"space_group": "Fm-3m (225)", "unstrained_cell_to_which_the_indices_refer": {"a_ang": 3.845, "b_ang": 3.845, "c_ang": 3.845, "alpha": 90.0, "beta": 90.0, "gamma": 90.0}, "bulk_modulus_at_fixed_shape_and_sites_GPa": 377}, "structures_r2SCAN": {"about": "The atoms are those nearest the guest, in Å from it, with z along the fault's normal.", "cell_ang": [[8.157, -4.709, 0.0], [0.0, 9.419, 0.0], [-0.571, 1.24, 22.269]], "at_a_height_of_-1.16_ang": ["Ag 0.000 0.000 0.000", "Ir -0.601 1.268 2.326", "Ir 0.798 -1.156 2.326", "Ir 1.363 2.380 -0.051", "Ir 2.744 -0.011 -0.051", "Ir -1.384 -2.391 -0.061", "Ir -2.764 -0.005 -0.063", "Ir -1.407 2.383 -0.054", "Ir 1.361 -2.412 -0.054", "Ir 1.360 -0.801 -2.283", "Ir -0.014 1.578 -2.284", "Ir -1.391 -0.804 -2.303", "Ir -1.932 -1.115 2.246", "Ir 2.116 1.221 2.257", "Ir 2.692 1.554 -2.254", "Ir -2.719 1.556 -2.251", "Ir -0.012 -3.135 -2.251", "Ir -3.297 1.233 2.263", "Ir -0.582 -3.472 2.264", "Ir 0.776 3.583 2.269", "Ir 3.490 -1.120 2.271", "Ir -0.585 -0.339 4.469", "Ir -1.947 3.588 2.274", "Ir 2.136 -3.482 2.273", "Ir 4.065 2.346 -0.059", "Ir -0.014 4.693 -0.059", "Ir 4.059 -2.360 -0.057", "Ir 4.067 -0.794 -2.267", "Ir -1.369 3.917 -2.266", "Ir 2.707 -3.146 -2.266"], "at_the_reference": ["Ag 0.000 0.000 0.000", "Ir 1.377 2.385 0.000", "Ir -1.377 -2.385 0.000", "Ir 2.755 0.000 -0.001", "Ir 1.378 -2.386 0.001", "Ir -2.755 0.000 0.001", "Ir -1.378 2.386 0.000", "Ir 1.379 -0.795 -2.257", "Ir -0.001 -1.593 2.258", "Ir -1.379 0.795 2.258", "Ir -1.380 -0.797 -2.258", "Ir 0.000 1.592 -2.257", "Ir 1.380 0.797 2.258", "Ir 2.708 1.564 -2.212", "Ir 0.000 -3.127 -2.212", "Ir 2.707 -1.564 2.213", "Ir -2.707 1.563 -2.212", "Ir -2.708 -1.564 2.212", "Ir 0.000 3.127 2.212", "Ir -4.078 -2.355 0.001", "Ir 0.000 -4.709 0.000", "Ir -4.078 2.355 0.000", "Ir 4.079 -0.788 -2.223", "Ir -4.078 0.788 2.222", "Ir 2.721 3.139 2.224", "Ir -2.721 -3.138 -2.224", "Ir -1.358 3.926 -2.223", "Ir 1.358 -3.927 2.223", "Ir 2.721 -3.139 -2.223", "Ir -2.722 3.139 2.223"]}, "run_times": ["r²SCAN relaxation of the perfect crystal, in the DFT code (1 atoms): 14 s on 8 vCPUs (AMD EPYC).", "r²SCAN single points of the perfect crystal, in the DFT code (10 atoms): 239 s on 8 vCPUs (AMD EPYC).", "r²SCAN relaxations and single points along a slip, in the DFT code, 2 runs (10 atoms): 245 to 1,993 s each on 16 vCPUs (AMD EPYC).", "a search of a guest's sites and forms on the learned potential PET-MAD (120 atoms): 43 s on 16 vCPUs (Intel Xeon).", "r²SCAN runs of the wide cell without a guest, in the DFT code, 2 runs (120 atoms): 441 to 1,418 s each on 16 vCPUs (AMD EPYC, Intel Xeon).", "r²SCAN relaxation and single point of a guest at one site, in the DFT code, 5 runs (120 atoms): 2,192 to 5,118 s each on 32 vCPUs (Intel Xeon).", "PBEsol search for the perfect crystal's volume, in the DFT code (1 atoms): 5 s on 8 vCPUs (AMD EPYC).", "PBEsol single points on r²SCAN's structures, in the DFT code, 3 runs (120 atoms): 1,153 to 2,075 s each on 16 vCPUs (AMD EPYC 9755, Intel Xeon, Intel Xeon Platinum 8488C).", "RPBE search for the perfect crystal's volume, in the DFT code (1 atoms): 4 s on 8 vCPUs (AMD EPYC).", "RPBE single points on r²SCAN's structures, in the DFT code, 3 runs (120 atoms): 1,003 to 1,256 s each on 16 vCPUs (AMD EPYC 9755, Intel Xeon)."]}